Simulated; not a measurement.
{"formula": "K2CeSi3O9", "space_group": "P6_3/m", "property": "Bader charges", "method": {"name": "r²SCAN, with Bader's analysis of the density", "program": "our DFT code", "known_error": "In our tests on over 100 crystals, our DFT code's and VASP's mean charges of an element differed by 0.01 e in the median, and by about 0.3 e at most, in perchlorates, where our DFT code's match a calculation with all the electrons."}, "notes": ["Sites are numbered by element in the order of the structure's list, and are given only where an element's atoms differ by 0.05 e or more.", "A Bader charge is not an oxidation state: in a salt it's usually smaller, and in an alloy it also counts how the atoms share the space.", "Our own script averages the atoms' charges, and gives any maximum of the density on a bond between two like atoms of a non-metal or metalloid to those atoms.", "The remaining notes are on the crystal's structure and ground state.", "The gap in r²SCAN is typically 20 to 30% too narrow, by our tests."], "values": {"mean_charges_e": {"K": 0.89, "Ce": 2.52, "Si": 3.32, "O": -1.58}, "charges_of_unlike_sites_e": {"O1": -1.7, "O2": -1.53}, "mean_basin_volumes_Å3": {"K": 21.3, "Ce": 15.8, "Si": 2.8, "O": 17.9}}, "structure": {"cell": {"a": 7.074, "c": 10.53}, "sites": [["K", "4f", "1/3", "2/3", 0.0517], ["Ce", "2b", 0, 0, 0], ["Si", "6h", 0.3955, 0.1202, 0.25], ["O", "6h", 0.481, 0.3833, 0.25], ["O", "12i", 0.0106, 0.7435, 0.6204]], "relaxed_in": "r²SCAN", "starting_structure": "a guess, made by putting other elements into another crystal's structure, and relaxing or resizing it with learned potentials"}, "ground_state": {"method": "r²SCAN", "program": "our DFT code", "energy_above_hull_meV_per_atom": 0, "magnetic_order": "none"}, "run_times": {"this_property": ["Our DFT code, r²SCAN single point with Bader charges (30 atoms, 108 k-points): 20 s on 16 vCPUs (Intel Xeon)."]}}